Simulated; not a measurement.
{"material": "C2/c Y₂SiO₅(10-1) on R-3m CuAlO₂(01-12)", "family": "junctions of semiconductors and insulators", "design": {"substrate": "CuAlO2", "film": "Y2SiO5", "fit": 1}, "method": "One abrupt interface between two stoichiometric slabs in vacuum, at 0 K, with the film strained to the substrate. Indices are on the axes of each space group's standard setting. Each crystal was relaxed beforehand in r²SCAN+rVV10 in VASP. The learned potential PET-MAD ranked its faces and endings, and with D3 chose the arrangement, and but for magnetic metals and some other magnets set the film's thinning and inner displacements and each slab's far face, which DFT holds as they are. r²SCAN+rVV10 in our DFT code (PAW, 480 eV, dipole correction) relaxed up to 6 Å on each side of the interface, and the same atoms of each slab alone, for up to three pairs of endings. The values are those of the pair with the highest work of separation less the cost of its two cuts, which is the potential's less what the bare slabs gain in DFT. Band edges are those of the unstrained bulk crystals in HSE06, plus any spin–orbit shift from r²SCAN in VASP, lined up by the atoms' potentials in each slab's middle, and followed to the interface along any field there.", "check_against_measurements": {"summary": "The valence offsets were compared with published measurements on 103 pairs, whatever face was measured, and the conduction offsets on 40, many of them derived from measured gaps. They were 0.91 and 0.93 eV off (root mean square). Half of the valence offsets were within 0.38 eV, but 19 missed by over 1 eV, and the worst by 3.9 eV. Sorted afterwards, those with a face that is said to be made neutral by a partly filled plane, or with a warning of a field, did no better than predicting no change, and those with a gap of over 6 eV were about 1.2 eV off. The work and the dipole are unchecked. About a fifth of the library was added after this comparison: most of its magnets, ordered alloys and semimetals, every crystal of over 24 atoms, and those with Pr, Nd or a noble gas.", "properties": {"valence offset": {"bar": "missed, with a mean error in a change of 0.92 eV, against a bar of 0.35 and 1.76 for predicting no change", "least_change_taken_as_resolved": "0.95 eV"}, "conduction offset": {"bar": "missed, with a mean error in a change of 0.70 eV, against a bar of 0.35 and 1.42 for predicting no change", "least_change_taken_as_resolved": "0.95 eV"}}}, "known_limit": "Our DFT code often warns that a k-mesh, which is shifted off Γ, lacks the crystal's symmetry. For 107 bulk crystals with that warning, the HSE06 gaps were within 0.1 eV of VASP's. Its effect on the slabs is untested.", "warnings": ["Only those faces of Y₂SiO₅ that have small cells were tried, so it may have one of lower energy.", "Nothing tests how far the two crystals would react in time, or whether this interface could be grown. Other faces, endings or oxygen contents can give very different values."], "substrate": {"formula": "CuAlO2", "space_group": "R-3m", "lattice_lengths_A": [2.834, 2.834, 16.945], "face": "(01-12)", "cells_in_the_ending": 1, "outer_planes_before_relaxing": "O, CuAl at 0.5 Å, O at 1.0 Å, O at 2.4 Å", "on_the_relaxed_bare_face": "each element's outermost atom lies at a depth of 0.0 Å for O, 0.5 Å for Cu and 0.6 Å for Al", "hse06_gap_eV": 3.5, "r2scan_rvv10_gap_without_spin_orbit_coupling_eV": 2.24, "spin_orbit_coupling_included": true, "bare_ionisation_energy_eV": 5.93, "bare_electron_affinity_eV": 2.43}, "film": {"formula": "Y2SiO5", "space_group": "C2/c", "lattice_lengths_A": [14.412, 6.704, 10.377], "face": "(10-1)", "cells_in_the_ending": 1, "outer_planes_before_relaxing": "O₄, Y₂ at 0.4 Å, Si₂O₂ at 1.0 Å, Y₂O₂ at 1.7 Å", "on_the_relaxed_bare_face": "each element's outermost atom lies at a depth of 0.0 Å for O, 0.8 Å for Y and 0.9 Å for Si", "note": "The lattice lengths are the unstrained crystal's, and the bare levels the strained film's.", "hse06_gap_eV": 6.56, "r2scan_rvv10_gap_without_spin_orbit_coupling_eV": 5.42, "spin_orbit_coupling_included": true, "bare_ionisation_energy_eV": 7.85, "bare_electron_affinity_eV": 1.29}, "fit": "1 cell of Y₂SiO₅(10-1) on 5 of CuAlO₂(01-12), with [010] along [20-2-1], in 83.3 Å² and 288 atoms; the film is strained by +2.7% and −3.0% in the plane and +0.0% along its normal", "values": {"valence_offset_eV": -2.28, "conduction_offset_eV": 0.78, "work_of_separation_J_per_m2": 1.25, "shortest_distance_across_A": 1.88, "interface_dipole_eV": -0.36, "alignment": "straddling (type I), with the lower conduction edge in CuAlO₂ and the higher valence edge in CuAlO₂"}, "standard_errors": {}, "definitions": {"valence_offset_eV": "The film's valence edge less the substrate's.", "conduction_offset_eV": "The film's conduction edge less the substrate's.", "work_of_separation_J_per_m2": "The energy to part the interface into two relaxed slabs, with the film still strained.", "shortest_distance_across_A": "The shortest distance between an atom of the substrate and one of the film.", "interface_dipole_eV": "How far joining raises the film's levels against the substrate's, from where a common vacuum level puts them."}, "search": ["the learned potential PET-MAD, with D3's dispersion, relaxed 32 placings of 2 pairs of endings, and has a work of separation of 1.30 J/m² for this one", "CuAlO₂ ends, before relaxing and in one cell of its face, in O, CuAl at 0.5 Å, O at 1.0 Å, O at 2.4 Å", "Y₂SiO₅ ends, before relaxing and in one cell of its face, in O₄, Y₂ at 0.4 Å, Si₂O₂ at 1.0 Å, Y₂O₂ at 1.7 Å"], "other_endings": ["in the same DFT with Y₂SiO₅ ending in O₂, Y₂O₂ at 0.4 Å, Si₂O₂ at 1.2 Å, Y₂O₂ at 1.8 Å, which ranks 0.14 J/m² behind: valence offset −1.95 eV, conduction offset +1.12 eV, dipole −0.58 eV and work of separation 1.19 J/m², with a bare ionisation energy of 7.29 eV for Y₂SiO₅ and O–Al nearest across (its joined cell's furthest atom, of Y, moved 0.77 Å)"], "bonding": "shortest distance across 1.88 Å (O–Al, the film's atom first); contacts within 1.17 times their covalent radii and 0.7 Å of both atoms' shortest: O–Al 3.6 per nm² at 1.88–1.98 Å, Y–O 4.8 per nm² at 2.24–2.92 Å, O–Cu 1.2 per nm² at 2.28 Å, Y–Cu 3.6 per nm² at 3.09–3.59 Å, Y–Al 1.2 per nm² at 3.16 Å", "structure": {"cell_A": [[2.834, 5.881, 0.0], [-11.337, 5.881, 0.0], [0.0, 0.0, 51.84]], "symbols": "O Cu Al O O Cu Al O O Cu Al O O Cu Al O O Cu Al O O Cu Al O O Cu Al O O Cu Al O O Cu Al O O Cu Al O O Cu Al O O Cu Al O O Cu Al O O Cu Al O O Cu Al O O Cu Al O O Cu Al O O Cu Al O O Cu Al O O Cu Al O O Cu Al O O Cu Al O O Cu Al O O Cu Al O O Cu Al O O Cu Al O O Cu Al O O Cu Al O O Cu Al O O Cu Al O O Cu Al O O Cu Al O O Cu Al O O Cu Al O O Cu Al O O Cu Al O O Cu Al O O Cu Al O O Cu Al O O Cu Al O O O O O Y Y O O Si Si Y Y O O O O O O O O Y Y Si Si O O Y Y O O O O O O O O Y Y O O Si Si Y Y O O O O O O O O Y Y Si Si O O Y Y O O O O O O O O Y Y O O Si Si Y Y O O O O O O O O Y Y Si Si O O Y Y O O O O O O O O Y Y O O Si Si Y Y O O O O O O O O Y Y Si Si O O Y Y O O O O", "substrate_atoms": 160, "positions_from_the_learned_potential_A": [[-7.09, 8.7, 6.69], [-7.09, 6.91, 7.18], [-8.5, 9.67, 7.25], [-7.09, 10.97, 7.6], [-8.5, 9.42, 9.09], [-8.5, 7.63, 9.56], [-7.09, 10.59, 9.53], [-8.5, 11.73, 10.04], [-7.09, 10.14, 11.38], [-7.09, 8.35, 11.89], [-8.5, 11.29, 11.89], [-7.09, 6.56, 12.41], [-8.5, 10.82, 13.73], [-8.5, 9.03, 14.25], [-7.09, 6.09, 14.25], [-8.5, 7.24, 14.77], [-9.92, 5.62, 16.09], [-7.09, 9.71, 16.61], [-8.5, 6.77, 16.61], [-7.09, 7.92, 17.13], [-8.5, 6.3, 18.45], [-8.5, 10.4, 18.97], [-7.09, 7.45, 18.97], [-8.51, 8.62, 19.48], [-7.08, 7.04, 20.81], [-9.93, 5.23, 21.34], [-8.5, 8.19, 21.35], [-7.08, 9.33, 21.86], [-8.46, 7.7, 23.17], [-8.44, 5.92, 23.64], [-7.07, 8.96, 23.78], [-8.56, 10.01, 24.25], [-4.25, 8.7, 6.69], [-4.25, 6.91, 7.18], [-5.67, 9.67, 7.25], [-7.09, 5.09, 7.6], [-5.67, 9.42, 9.09], [-5.67, 7.63, 9.56], [-7.09, 4.71, 9.53], [-8.5, 5.85, 10.04], [-7.09, 4.25, 11.38], [-4.25, 8.35, 11.89], [-8.5, 5.41, 11.89], [-4.25, 6.56, 12.41], [-8.5, 4.94, 13.73], [-5.67, 9.03, 14.25], [-4.25, 6.09, 14.25], [-5.67, 7.24, 14.77], [-7.09, 5.62, 16.09], [-7.09, 3.83, 16.61], [-5.67, 6.77, 16.61], [-4.25, 7.92, 17.13], [-5.67, 6.3, 18.45], [-8.5, 4.51, 18.97], [-4.25, 7.45, 18.97], [-5.68, 8.61, 19.46], [-4.26, 7.0, 20.81], [-7.08, 5.25, 21.21], [-5.68, 8.17, 21.3], [-4.26, 9.35, 21.64], [-5.58, 7.82, 23.22], [-5.62, 5.99, 23.51], [-4.24, 9.19, 23.41], [-5.62, 10.06, 24.21], [-4.25, 2.82, 6.69], [-1.42, 6.91, 7.18], [-5.67, 3.79, 7.25], [-4.25, 5.09, 7.6], [-5.67, 3.54, 9.09], [-2.83, 7.63, 9.56], [-4.25, 4.71, 9.53], [-5.67, 5.85, 10.04], [-4.25, 4.25, 11.38], [-4.25, 2.47, 11.89], [-5.67, 5.41, 11.89], [-1.42, 6.56, 12.41], [-5.67, 4.94, 13.73], [-5.67, 3.15, 14.25], [-1.42, 6.09, 14.25], [-2.83, 7.24, 14.77], [-4.25, 5.62, 16.09], [-4.25, 3.83, 16.61], [-2.83, 6.77, 16.61], [-1.42, 7.92, 17.13], [-2.83, 6.3, 18.45], [-5.67, 4.51, 18.97], [-1.42, 7.45, 18.97], [-2.82, 8.6, 19.47], [-1.42, 6.99, 20.82], [-4.24, 5.21, 21.32], [-2.82, 8.14, 21.32], [-4.24, 3.42, 21.83], [-2.9, 7.75, 23.2], [-2.87, 5.91, 23.68], [-4.31, 3.06, 23.79], [-5.69, 4.24, 23.92], [-9.92, 8.7, 6.69], [-9.92, 6.91, 7.18], [-0.0, 3.79, 7.25], [1.42, 5.09, 7.6], [-0.0, 3.54, 9.09], [0.0, 1.75, 9.56], [1.42, 4.71, 9.53], [-0.0, 5.85, 10.04], [1.42, 4.25, 11.38], [-9.92, 8.35, 11.89], [0.0, 5.41, 11.89], [-9.92, 6.56, 12.41], [0.0, 4.94, 13.73], [-0.0, 3.15, 14.25], [-9.92, 6.09, 14.25], [-0.0, 1.36, 14.77], [1.42, 5.62, 16.09], [1.42, 3.83, 16.61], [0.0, 0.89, 16.61], [-9.92, 7.92, 17.13], [-0.0, 0.42, 18.45], [-0.0, 4.51, 18.97], [-9.92, 7.45, 18.97], [-0.0, 2.73, 19.49], [-9.92, 7.0, 20.81], [1.4, 5.21, 21.38], [0.01, 2.26, 21.34], [1.41, 3.4, 21.86], [-0.05, 1.8, 23.21], [2.77, 5.88, 23.64], [-9.9, 8.75, 23.76], [0.01, 4.02, 24.2], [-1.42, 2.82, 6.69], [-1.42, 1.03, 7.18], [-2.83, 3.79, 7.25], [-1.42, 5.09, 7.6], [-2.84, 3.54, 9.09], [-2.83, 1.75, 9.56], [-1.42, 4.71, 9.53], [-2.83, 5.85, 10.04], [-1.42, 4.25, 11.38], [-1.42, 2.47, 11.89], [-2.83, 5.41, 11.89], [1.42, 6.56, 12.41], [-2.83, 4.94, 13.73], [-2.83, 3.15, 14.25], [1.42, 6.09, 14.25], [0.0, 7.24, 14.77], [-1.42, 5.62, 16.09], [-1.42, 3.83, 16.61], [0.0, 6.77, 16.61], [-1.42, 2.04, 17.13], [-0.0, 6.3, 18.45], [-2.83, 4.51, 18.97], [-1.42, 1.57, 18.97], [-2.83, 2.73, 19.48], [-1.43, 1.12, 20.83], [-1.41, 5.22, 21.33], [-2.84, 2.28, 21.35], [-1.42, 3.44, 21.81], [-2.84, 1.88, 23.25], [-0.05, 5.89, 23.62], [-1.44, 3.1, 23.62], [-2.82, 4.14, 24.35], [-5.48, 3.92, 44.91], [0.32, 1.3, 44.89], [-1.01, 7.45, 44.68], [-8.21, 7.02, 45.15], [-7.17, 5.22, 44.38], [-1.6, 2.21, 44.35], [-1.0, 4.25, 44.18], [-5.72, 9.49, 44.12], [-4.67, 2.84, 44.03], [-9.53, 7.37, 44.27], [-7.66, 10.19, 43.42], [-2.54, 5.71, 43.46], [-3.46, 3.62, 43.21], [-9.37, 6.2, 43.08], [-9.43, 8.82, 43.49], [-2.8, 7.96, 42.94], [1.83, 5.64, 42.68], [-4.92, 6.24, 42.89], [-6.94, 4.73, 42.15], [-0.98, 2.3, 42.21], [0.26, 4.13, 42.35], [-4.9, 8.47, 42.3], [-5.7, 5.63, 41.58], [-0.96, 0.84, 41.46], [-6.75, 9.73, 41.52], [-1.73, 5.08, 41.56], [-3.07, 3.17, 41.02], [-8.74, 6.03, 40.99], [-6.56, 6.89, 40.94], [0.45, 6.84, 40.7], [-4.72, 4.85, 40.58], [-11.03, 6.46, 40.52], [0.59, 4.11, 40.02], [-4.5, 8.31, 39.99], [-8.92, 7.98, 39.7], [-1.8, 8.01, 39.72], [-1.12, 5.77, 39.52], [-6.77, 8.76, 39.54], [-8.93, 5.06, 39.06], [-2.43, 3.91, 39.07], [1.51, 3.27, 38.99], [-3.27, 8.05, 38.99], [-4.45, 4.72, 38.33], [-10.76, 6.27, 38.31], [-8.66, 10.03, 38.25], [-3.25, 6.6, 38.23], [-6.11, 3.31, 37.82], [0.63, 2.6, 37.8], [-6.18, 6.13, 37.67], [-1.57, 0.97, 37.69], [-0.79, 5.3, 37.25], [-6.2, 8.72, 37.26], [-7.84, 4.72, 37.16], [-1.52, 3.18, 37.18], [0.37, 6.17, 36.5], [-6.19, 7.27, 36.5], [-3.36, 4.38, 36.43], [-9.86, 5.53, 36.42], [-8.34, 9.55, 35.97], [-2.69, 6.56, 35.96], [-0.54, 7.34, 35.79], [-7.66, 7.31, 35.78], [1.3, 5.31, 35.51], [-4.96, 7.04, 35.5], [-7.53, 4.66, 34.91], [-1.27, 2.93, 34.93], [-2.85, 8.5, 34.63], [-9.9, 8.54, 34.65], [-9.22, 6.3, 34.46], [-3.53, 3.41, 34.47], [-2.86, 5.59, 34.0], [-7.7, 10.32, 34.0], [-6.59, 3.8, 33.92], [-0.03, 2.7, 33.93], [1.62, 5.25, 33.27], [-4.69, 6.79, 33.25], [-5.42, 4.67, 33.18], [-0.02, 1.24, 33.17], [-0.04, 3.83, 32.76], [-4.64, 9.0, 32.73], [-0.11, 6.66, 32.6], [-6.84, 7.38, 32.62], [-8.9, 5.83, 32.18], [-2.97, 3.37, 32.19], [-1.77, 5.24, 32.09], [-6.79, 9.59, 32.11], [-7.73, 6.7, 31.44], [-2.96, 1.92, 31.44], [-8.63, 10.79, 31.36], [-3.8, 6.06, 31.36], [-5.11, 4.2, 30.9], [0.54, 1.21, 30.89], [-8.63, 7.9, 30.75], [-1.61, 7.83, 30.75], [-6.8, 5.83, 30.45], [-1.72, 1.66, 30.44], [-1.51, 5.14, 29.84], [-6.54, 9.41, 29.86], [0.33, 3.06, 29.49], [-3.83, 9.11, 29.49], [-3.16, 6.8, 29.41], [-8.81, 9.84, 29.45], [-10.83, 6.09, 28.88], [-4.39, 4.9, 28.87], [-0.51, 4.34, 28.88], [-5.34, 9.07, 28.86], [-6.48, 5.59, 28.19], [-1.34, 1.5, 28.17], [0.73, 5.24, 28.36], [-5.36, 7.55, 28.25], [-5.34, 10.05, 27.55], [-1.27, 3.76, 27.55], [-8.19, 6.97, 27.45], [-3.5, 2.09, 27.75], [-2.87, 6.62, 27.09], [-8.35, 9.64, 27.22], [-9.97, 5.7, 26.9], [-3.52, 4.31, 26.85], [-1.45, 7.23, 26.53], [-8.25, 8.21, 26.41], [-5.29, 5.62, 26.35], [-0.6, 0.52, 26.34], [0.98, 4.66, 26.13], [-4.79, 7.59, 26.09], [-4.66, 2.61, 25.57], [-9.68, 8.1, 25.6], [-0.63, 6.09, 25.8], [-6.94, 8.17, 25.48]], "relaxed_positions_A": [[-7.09, 8.7, 6.69], [-7.09, 6.91, 7.18], [-8.5, 9.67, 7.25], [-7.09, 10.97, 7.6], [-8.5, 9.42, 9.09], [-8.5, 7.63, 9.56], [-7.09, 10.59, 9.53], [-8.5, 11.73, 10.04], [-7.09, 10.14, 11.38], [-7.09, 8.35, 11.89], [-8.5, 11.29, 11.89], [-7.09, 6.56, 12.41], [-8.5, 10.82, 13.73], [-8.5, 9.03, 14.25], [-7.09, 6.09, 14.25], [-8.5, 7.24, 14.77], [-9.92, 5.62, 16.09], [-7.09, 9.71, 16.61], [-8.5, 6.77, 16.61], [-7.09, 7.92, 17.13], [-8.5, 6.3, 18.45], [-8.5, 10.4, 18.97], [-7.09, 7.45, 18.97], [-8.5, 8.62, 19.49], [-7.08, 7.03, 20.81], [-9.93, 5.21, 21.34], [-8.5, 8.18, 21.34], [-7.07, 9.32, 21.87], [-8.45, 7.69, 23.17], [-8.45, 5.9, 23.63], [-7.07, 8.95, 23.77], [-8.56, 10.0, 24.26], [-4.25, 8.7, 6.69], [-4.25, 6.91, 7.18], [-5.67, 9.67, 7.25], [-7.09, 5.09, 7.6], [-5.67, 9.42, 9.09], [-5.67, 7.63, 9.56], [-7.09, 4.71, 9.53], [-8.5, 5.85, 10.04], [-7.09, 4.25, 11.38], [-4.25, 8.35, 11.89], [-8.5, 5.41, 11.89], [-4.25, 6.56, 12.41], [-8.5, 4.94, 13.73], [-5.67, 9.03, 14.25], [-4.25, 6.09, 14.25], [-5.67, 7.24, 14.77], [-7.09, 5.62, 16.09], [-7.09, 3.83, 16.61], [-5.67, 6.77, 16.61], [-4.25, 7.92, 17.13], [-5.67, 6.3, 18.45], [-8.5, 4.51, 18.97], [-4.25, 7.45, 18.97], [-5.68, 8.61, 19.46], [-4.25, 6.99, 20.81], [-7.09, 5.24, 21.2], [-5.68, 8.16, 21.3], [-4.26, 9.34, 21.64], [-5.57, 7.81, 23.24], [-5.61, 5.98, 23.51], [-4.24, 9.19, 23.41], [-5.63, 10.05, 24.21], [-4.25, 2.82, 6.69], [-1.42, 6.91, 7.18], [-5.67, 3.79, 7.25], [-4.25, 5.09, 7.6], [-5.67, 3.54, 9.09], [-2.83, 7.63, 9.56], [-4.25, 4.71, 9.53], [-5.67, 5.85, 10.04], [-4.25, 4.25, 11.38], [-4.25, 2.47, 11.89], [-5.67, 5.41, 11.89], [-1.42, 6.56, 12.41], [-5.67, 4.94, 13.73], [-5.67, 3.15, 14.25], [-1.42, 6.09, 14.25], [-2.83, 7.24, 14.77], [-4.25, 5.62, 16.09], [-4.25, 3.83, 16.61], [-2.83, 6.77, 16.61], [-1.42, 7.92, 17.13], [-2.83, 6.3, 18.45], [-5.67, 4.51, 18.97], [-1.42, 7.45, 18.97], [-2.82, 8.6, 19.47], [-1.42, 6.99, 20.82], [-4.24, 5.19, 21.31], [-2.82, 8.14, 21.32], [-4.24, 3.41, 21.83], [-2.9, 7.74, 23.21], [-2.86, 5.9, 23.66], [-4.31, 3.05, 23.78], [-5.69, 4.24, 23.91], [-9.92, 8.7, 6.69], [-9.92, 6.91, 7.18], [-0.0, 3.79, 7.25], [1.42, 5.09, 7.6], [-0.0, 3.54, 9.09], [0.0, 1.75, 9.56], [1.42, 4.71, 9.53], [-0.0, 5.85, 10.04], [1.42, 4.25, 11.38], [-9.92, 8.35, 11.89], [0.0, 5.41, 11.89], [-9.92, 6.56, 12.41], [0.0, 4.94, 13.73], [0.0, 3.15, 14.25], [-9.92, 6.09, 14.25], [0.0, 1.36, 14.77], [1.42, 5.62, 16.09], [1.42, 3.83, 16.61], [0.0, 0.89, 16.61], [-9.92, 7.92, 17.13], [0.0, 0.42, 18.45], [0.0, 4.51, 18.97], [-9.92, 7.45, 18.97], [-0.0, 2.73, 19.49], [-9.91, 6.99, 20.82], [1.39, 5.2, 21.38], [0.01, 2.25, 21.34], [1.41, 3.39, 21.87], [-0.04, 1.78, 23.21], [2.77, 5.85, 23.62], [-9.9, 8.73, 23.75], [0.01, 4.01, 24.2], [-1.42, 2.82, 6.69], [-1.42, 1.03, 7.18], [-2.83, 3.79, 7.25], [-1.42, 5.09, 7.6], [-2.84, 3.54, 9.09], [-2.83, 1.75, 9.56], [-1.42, 4.71, 9.53], [-2.83, 5.85, 10.04], [-1.42, 4.25, 11.38], [-1.42, 2.47, 11.89], [-2.83, 5.41, 11.89], [1.42, 6.56, 12.41], [-2.83, 4.94, 13.73], [-2.83, 3.15, 14.25], [1.42, 6.09, 14.25], [0.0, 7.24, 14.77], [-1.42, 5.62, 16.09], [-1.42, 3.83, 16.61], [0.0, 6.77, 16.61], [-1.42, 2.04, 17.13], [0.0, 6.3, 18.45], [-2.83, 4.51, 18.97], [-1.42, 1.57, 18.97], [-2.83, 2.73, 19.49], [-1.43, 1.11, 20.83], [-1.41, 5.21, 21.32], [-2.84, 2.26, 21.35], [-1.42, 3.43, 21.82], [-2.84, 1.86, 23.26], [-0.06, 5.87, 23.6], [-1.44, 3.08, 23.61], [-2.81, 4.12, 24.35], [-5.49, 3.9, 44.89], [0.31, 1.28, 44.87], [-1.02, 7.44, 44.66], [-8.23, 7.0, 45.13], [-7.18, 5.2, 44.36], [-1.62, 2.19, 44.34], [-1.01, 4.23, 44.16], [-5.73, 9.47, 44.1], [-4.69, 2.83, 44.01], [-9.54, 7.35, 44.25], [-7.68, 10.17, 43.4], [-2.55, 5.69, 43.44], [-3.48, 3.6, 43.19], [-9.38, 6.19, 43.07], [-9.44, 8.8, 43.47], [-2.82, 7.95, 42.92], [1.82, 5.62, 42.66], [-4.94, 6.22, 42.87], [-6.95, 4.71, 42.14], [-1.0, 2.28, 42.19], [0.24, 4.11, 42.33], [-4.91, 8.46, 42.28], [-5.71, 5.62, 41.56], [-0.97, 0.82, 41.44], [-6.76, 9.71, 41.5], [-1.74, 5.07, 41.55], [-3.09, 3.15, 41.0], [-8.75, 6.01, 40.97], [-6.57, 6.88, 40.93], [0.44, 6.82, 40.68], [-4.73, 4.83, 40.56], [-11.04, 6.45, 40.5], [0.57, 4.09, 40.0], [-4.52, 8.3, 39.98], [-8.94, 7.96, 39.68], [-1.82, 7.99, 39.7], [-1.13, 5.75, 39.5], [-6.78, 8.75, 39.52], [-8.94, 5.05, 39.05], [-2.44, 3.89, 39.05], [1.5, 3.25, 38.97], [-3.28, 8.03, 38.97], [-4.46, 4.71, 38.32], [-10.78, 6.25, 38.29], [-8.67, 10.01, 38.23], [-3.27, 6.58, 38.22], [-6.12, 3.29, 37.81], [0.61, 2.58, 37.78], [-6.19, 6.12, 37.65], [-1.58, 0.95, 37.67], [-0.81, 5.28, 37.23], [-6.21, 8.71, 37.24], [-7.85, 4.7, 37.14], [-1.54, 3.16, 37.16], [0.36, 6.16, 36.48], [-6.2, 7.26, 36.48], [-3.37, 4.36, 36.41], [-9.88, 5.51, 36.41], [-8.36, 9.54, 35.95], [-2.71, 6.54, 35.94], [-0.55, 7.33, 35.77], [-7.67, 7.3, 35.76], [1.29, 5.3, 35.5], [-4.97, 7.02, 35.48], [-7.54, 4.64, 34.89], [-1.28, 2.92, 34.91], [-2.87, 8.49, 34.62], [-9.92, 8.52, 34.63], [-9.23, 6.28, 34.44], [-3.54, 3.39, 34.45], [-2.87, 5.57, 33.98], [-7.71, 10.3, 33.98], [-6.6, 3.78, 33.91], [-0.04, 2.68, 33.91], [1.61, 5.23, 33.25], [-4.71, 6.77, 33.23], [-5.44, 4.65, 33.17], [-0.03, 1.23, 33.15], [-0.05, 3.82, 32.74], [-4.65, 8.99, 32.72], [-0.12, 6.64, 32.59], [-6.85, 7.36, 32.6], [-8.91, 5.81, 32.17], [-2.98, 3.35, 32.18], [-1.78, 5.23, 32.08], [-6.8, 9.57, 32.1], [-7.75, 6.68, 31.42], [-2.97, 1.9, 31.42], [-8.64, 10.77, 31.35], [-3.81, 6.04, 31.34], [-5.12, 4.18, 30.89], [0.53, 1.19, 30.87], [-8.64, 7.89, 30.74], [-1.63, 7.81, 30.74], [-6.81, 5.81, 30.44], [-1.72, 1.64, 30.43], [-1.52, 5.12, 29.83], [-6.54, 9.38, 29.85], [0.32, 3.04, 29.48], [-3.84, 9.09, 29.48], [-3.17, 6.78, 29.38], [-8.82, 9.82, 29.43], [-10.83, 6.07, 28.88], [-4.39, 4.88, 28.87], [-0.51, 4.32, 28.86], [-5.35, 9.04, 28.84], [-6.49, 5.56, 28.17], [-1.34, 1.48, 28.15], [0.74, 5.22, 28.36], [-5.36, 7.52, 28.24], [-5.35, 10.02, 27.54], [-1.27, 3.74, 27.53], [-8.19, 6.95, 27.45], [-3.51, 2.07, 27.75], [-2.88, 6.6, 27.07], [-8.36, 9.62, 27.21], [-9.97, 5.68, 26.87], [-3.51, 4.28, 26.83], [-1.45, 7.22, 26.52], [-8.26, 8.19, 26.41], [-5.29, 5.58, 26.35], [-0.59, 0.51, 26.34], [0.99, 4.65, 26.11], [-4.82, 7.55, 26.05], [-4.66, 2.6, 25.57], [-9.69, 8.07, 25.6], [-0.63, 6.08, 25.8], [-6.94, 8.15, 25.48]], "largest_force_eV_per_A": 0.058}, "run_times": ["structure search with the learned potential PET-MAD and D3 (288 atoms): 802 s on 16 vCPUs (Intel Xeon).", "r²SCAN+rVV10 potentials and edges of a bulk crystal in our DFT code, 2 runs (4 to 32 atoms): 5 to 22 s each on 16 vCPUs (AMD EPYC, Intel Xeon).", "HSE06 band edges of a bulk crystal in our DFT code (4 atoms): 6 s on 16 vCPUs (AMD EPYC).", "HSE06 band edges of a bulk crystal in our DFT code (32 atoms): 7 s on 60 vCPUs (AMD EPYC).", "r²SCAN+rVV10 relaxation of a slab in our DFT code, 5 runs (128 to 288 atoms): 172 to 4,142 s each on 16 vCPUs (Intel Xeon).", "r²SCAN+rVV10 single point of a slab in our DFT code, 5 runs (128 to 288 atoms): 97 to 814 s each on 16 vCPUs (Intel Xeon)."]}